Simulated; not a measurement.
{"formula": "Ti6GeTe2", "space_group": "P-62m", "property": "magnetic ground state among collinear orders", "method": {"name": "r²SCAN", "program": "dft", "known_error": "On metals with no moment on V to Ni or in an f shell in our tests, it told rightly whether a magnet has a net moment or is an antiferromagnet in 4 of 7, gave moments to 7 of 18 that have no magnetic order, and made weak magnets' moments several times too large. Its competing phases and elements may have used any of our builds. Put on one zero, their energies agreed within 0.13 meV per atom in nine of ten, but about one magnetic run in fifty ended in another state."}, "notes": ["The moments are spins alone, and a site's is that within a sphere whose radius is about 0.4 of its atom's shortest bond.", "A label such as Ti1 counts that element's sites, in the structure's order.", "The values with spin–orbit coupling rest on a further run, with no atom moved and the spins started along c. All the others leave it out.", "The polarisation is averaged over about 0.1 eV.", "r²SCAN can give a metal moments that are too large, or that the real one lacks, and can choose the wrong order."], "caution": "Some of these results are doubtful; see the notes after them.", "values": {"magnetic_order": "ferromagnetic", "kind_of_order_is_decided_in_this_method": true, "net_moment_μB_per_formula_unit": 2.33, "magnetisation_T": 0.17, "site_moments_μB": {"Ti1": 0.19, "Ti2": 0.4}, "spin_polarisation_at_fermi_level_percent": 54, "with_spin_orbit": {"sizes_of_spin_moments_μB": {"Ti": {"from": 0.23, "to": 0.4}}, "net_spin_moment_μB_per_formula_unit": 2.48}, "without_it_on_the_same_k_points": {"sizes_of_spin_moments_μB": {"Ti": {"from": 0.23, "to": 0.4}}, "net_spin_moment_μB_per_formula_unit": 2.48}, "list_of_orders": [{"order": "parallel spins", "energy_meV_per_magnetic_atom": 0}, {"order": "spins opposed in all of the Ti1–Ti2 pairs at 6.50 Å (0.3 μB on only 1/3 of the Ti)", "energy_meV_per_magnetic_atom": 34}, {"order": "no moments", "energy_meV_per_magnetic_atom": 39}]}, "structure": {"cell": {"a": 7.123, "c": 3.681}, "sites": [["Ti", "3f", 0.3832, 0, 0], ["Ti", "3g", 0.7561, 0, 0.5], ["Ge", "1a", 0, 0, 0], ["Te", "2d", "1/3", "2/3", 0.5]], "relaxed_in": "r²SCAN", "starting_structure": "a guess, made by putting other elements into another crystal's structure, and relaxing or resizing it with learned potentials"}, "ground_state": {"method": "r²SCAN", "program": "dft", "energy_above_hull_meV_per_atom": 52}, "notes_on_the_results": {"notes": ["By their coarse meshes of k-points, the list's energies can be several meV off.", "The pairs that Te bridges at over 140° are Ti–Te–Ti at 5.29 Å (140°).", "This is the lowest state found from seven collinear starts. The list's distances and energies, per magnetic atom, are from rougher runs with fewer k-points, on the structure relaxed from parallel spins. With the two compared states relaxed and with the full k-points, the best other state, which has no moments, lies 31 meV per magnetic atom higher. The atoms that count as magnetic here are half of the Ti."]}}